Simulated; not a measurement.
{"property": "nucleation of a metal on a surface: a small cluster", "metal": "Co", "atoms": 2, "substrate": "bare Ge(100), with buckled dimers (p(2×2))", "series": ["Co clusters on bare Ge(100), with buckled dimers (p(2×2)), by the number of atoms", "Clusters of 2 atoms on bare Ge(100), with buckled dimers (p(2×2)), by the metal", "Clusters of 2 Co atoms, by the substrate"], "slab": "The slab was cut from the bulk crystal, with 7 atomic layers and an H-capped back. The lowest 2 layers and their H are held. Its cell has 72 atoms. The p(2×2) buckling stands in for the real face's closely related c(4×2).", "method": "Plane-wave PAW DFT, with a dipole correction, a 2×2 k-mesh shifted off Γ and 0.03 eV of Gaussian smearing, from which the energies are extrapolated to none. r²SCAN+rVV10 (cutoff 510 eV) chose the structures. PBEsol (510 eV) and rev-vdW-DF2 (510 eV) relaxed those again wherever they give a value, with no wider search. All are on r²SCAN+rVV10's lattice. HSE06+D3(BJ) (510 eV) gives single points on r²SCAN+rVV10's structures. In the DFT code each final energy had a search for lower electronic states with collinear spins, which doesn't try every magnetic order. There is no spin–orbit, zero-point or thermal term, and no vibrations were calculated. The free atom is in each method's lowest state, which needn't be the real atom's.", "search": "The learned potentials PET-MAD-S v1.6.0 and PET-OMat-S v1.0.0 (with D3) and a third one relaxed 486 random, grown and altered starts, some of them as deep as the lone adatom, and any that split or came within 4.3 Å of its periodic image was dropped. r²SCAN+rVV10 at 450 eV on a 1×1 k-mesh shifted off Γ began to relax 16 of their low structures, and went on with 4, of which 2 had the full settings. A potential also chose some of the relaxations' steps, but every structure here ends on DFT's own forces (at most 0.06 eV/Å, or 0.08 in the other relaxed methods). The lone adatom was relaxed from a structure that another search had found. In rev-vdW-DF2 the lone adatom is a lower one, at another site or spin than the one that is printed, from a separate search for its diffusion in the same cell. The clusters had no such search, so that is left out of the agreement on the binding's sign.", "definitions": "On the learned potentials most of this metal's clusters break bonds of this surface, so flat and heaped ones aren't compared. The energies are of the lowest structure that was met by relaxing clusters onto the surface, and include any reaction, so the binding against free atoms is only a lower bound. A positive binding is a gain.", "known_errors": "This method missed our own marks against measurements. In r²SCAN+rVV10, dimers' binding on metals had a median error of 47% (0.09 eV; always guessing the measured median gives 34%), too strong in 6 of 14, with the right sign in 10 of 11 changes over 0.1 eV. Lone atoms' binding, nearly all on metals, had a median error of 26% (0.53 eV; always guessing the measured median gives 15%), too strong in 21 of 26, with the right sign in 48 of 62 changes over 0.1 eV. Whether the flat cluster of six is the lower gave the observed wetting in 50 of 59 pairs, and wrongly said 'wets' in 9 and 'does not wet' in 0, while guessing that metals alone are wetted gets 50. No nitride, silica or passivated face was among these. A search of twice the effort from another seed, on 5 random pairs of this sort, ended over 0.1 eV lower for 3 of 10 structures and as much higher for 1 (by at most 0.6 eV, or 4% of that one's binding against free atoms).", "doubts": ["Some of these results are doubtful; see the notes after them."], "energies_eV": {"binding per atom, against lone adatoms": {"r²SCAN+rVV10": -0.32, "PBEsol": -0.08, "rev-vdW-DF2": -0.12, "HSE06+D3(BJ)": -0.57}, "energy per atom over the bulk metal": {"r²SCAN+rVV10": 0.8, "PBEsol": 0.26, "rev-vdW-DF2": 0.45}, "binding per atom, against free atoms": {"r²SCAN+rVV10": 4.09, "PBEsol": 5.56, "rev-vdW-DF2": 4.72, "HSE06+D3(BJ)": 2.55}}, "agreement_on_the_sign": {"binding per atom, against lone adatoms": "all 3 methods agree"}, "structures_in_r²SCAN+rVV10": {"surface_cell_ang": [[11.31, 0.0], [0.0, 11.31]], "lowest": {"shape": "a line", "distances_between_neighbours_ang": [2.73], "each_atom's_nearest_in_the_slab_ang": ["Ge 2.31, Ge 2.38, Ge 2.38, Ge 2.46, Ge 2.52, Ge 2.64", "Ge 2.19, Ge 2.24, Ge 2.28, Ge 2.37, Ge 2.46"], "heights_over_the_clean_slab's_highest_atom_but_H_ang": [-2.08, -0.91], "slab_bonds_parted": {"Ge–Ge": 2}, "largest_move_of_a_slab_atom_but_H_ang": 1.03, "bader_charge_e": -0.33, "atoms'_Hirshfeld_moments_muB": [-0.3, 0.5], "moment_of_the_cell_muB": 0.0, "highest_filled_and_lowest_empty_level_on_the_mesh_from_the_vacuum_eV": [-4.74, -4.39], "binding_within_the_cluster_lifted_off_and_frozen_eV": 1.48, "binding_of_that_frozen_cluster_to_the_slab_eV": 6.7, "distance_to_its_periodic_image_ang": 9.8, "atoms_from_its_middle_ang": ["Co 0.86 0.89 -0.58", "Co -0.86 -0.89 0.58"], "nearest_slab_atoms_ang": ["Ge -2.87 -1.61 1.05", "Ge -1.67 0.84 -0.59", "Ge 0.74 -2.44 0.11", "Ge 2.44 2.41 -1.30", "Ge -0.61 -1.10 -1.76", "Ge 0.31 3.10 0.07", "Ge 0.72 0.56 -2.93", "Ge 3.19 0.29 -0.08", "Ge -0.35 1.22 1.74", "Ge 1.52 -0.50 1.64", "Ge -1.10 -3.40 1.66"]}}, "states_in_HSE06+D3(BJ)": {"lowest": {"moment_of_the_cell_muB": 0.0, "highest_filled_and_lowest_empty_level_on_the_mesh_from_the_vacuum_eV": [-4.87, -4.14]}, "clean slab": {"band_edges_from_the_vacuum_on_a_2x2_mesh_through_Gamma_eV": [-5.05, -4.41]}}, "lone_adatom": {"binding_against_the_free_atom_eV": {"r²SCAN+rVV10": 4.41, "PBEsol": 5.64, "rev-vdW-DF2": 4.84, "HSE06+D3(BJ)": 3.12}, "in_r²SCAN+rVV10": {"each_atom's_nearest_in_the_slab_ang": ["Ge 2.34, Ge 2.40, Ge 2.53, Ge 2.53, Ge 2.57, Ge 2.58"], "heights_over_the_clean_slab's_highest_atom_but_H_ang": [-2.11], "slab_bonds_parted": {"Ge–Ge": 1}, "largest_move_of_a_slab_atom_but_H_ang": 0.99, "bader_charge_e": 0.04, "atoms'_Hirshfeld_moments_muB": [1.1], "moment_of_the_cell_muB": 1.0, "highest_filled_and_lowest_empty_level_on_the_mesh_from_the_vacuum_eV": [-4.88, -4.41]}}, "free_atom's_unpaired_electrons": {"r²SCAN+rVV10": 3.0, "PBEsol": 3.0, "rev-vdW-DF2": 3.0, "HSE06+D3(BJ)": 3.0}, "bulk_metal_cohesive_energy_eV": {"r²SCAN+rVV10": 4.89, "PBEsol": 5.82, "rev-vdW-DF2": 5.17}, "fcc_Co_over_the_hcp_that_is_the_reference_eV": {"r²SCAN+rVV10": -0.04, "PBEsol": 0.02, "rev-vdW-DF2": 0.02}, "clean_slab_in_r²SCAN+rVV10": {"band_edges_from_the_vacuum_on_a_2x2_mesh_through_Gamma_eV": [-4.95, -4.65]}, "notes_on_the_results": {"doubts": ["Under the lone adatom, a slab atom over 4.5 Å away moved by 1.0 Å, so its energy may include a change of the surface itself.", "The lone adatom lies 2.1 Å below the slab's highest atom but H, and so in the surface or a hollow of it.", "An atom of the lowest cluster lies 2.1 Å below the slab's highest atom but H, and so in the surface or a hollow of it.", "On the learned potentials, bonds of the slab parted under 94% of the clusters of four that were let down on it. Such structures are many, so a lower one may well have been missed, for the lone adatom too."]}, "run_times": ["relaxations with a learned potential, and not DFT, 3 runs (73 to 74 atoms): 4 to 9 s each on one shared H100.", "search for a cluster's structures on the learned potential PET-MAD-S v1.6.0, 2 runs (73 to 74 atoms): 264 to 462 s each on 8 vCPUs (Intel Xeon).", "search for a cluster's structures on the learned potential PET-OMat-S v1.0.0, 2 runs (73 to 74 atoms): 188 to 355 s each on 8 vCPUs (Intel Xeon).", "r²SCAN+rVV10 points of a first look at a cluster, in the DFT code, 12 runs (73 to 74 atoms): 189 to 930 s each on 8 vCPUs (AMD EPYC, AMD EPYC 9755, Intel Xeon).", "r²SCAN+rVV10 points of a first look at a cluster (first steps chosen on PET-MAD-S v1.6.0, corrected to them), in the DFT code, 2 runs (73 to 74 atoms): 414 to 598 s each on 8 vCPUs (Intel Xeon).", "r²SCAN+rVV10 points of a first look at a cluster (first steps chosen on PET-OMat-S v1.0.0, corrected to them), in the DFT code, 2 runs (73 to 74 atoms): 242 to 468 s each on 8 vCPUs (Intel Xeon).", "r²SCAN+rVV10 points that relax a cluster (first steps chosen on PET-OMat-S v1.0.0, corrected to them), in the DFT code, 2 runs (73 to 74 atoms): 139 to 201 s each on 8 vCPUs (AMD EPYC, AMD EPYC 9755).", "r²SCAN+rVV10 points that relax a cluster, with the search for lower states (first steps chosen on PET-OMat-S v1.0.0, corrected to them), in the DFT code, 2 runs (73 to 74 atoms): 480 to 625 s each on 16 vCPUs (AMD EPYC, Intel Xeon).", "search for a cluster's structures at the lone adatom's depth, on the learned potential PET-MAD-S v1.6.0, 2 runs (74 atoms): 63 to 112 s each on 16 vCPUs (AMD EPYC, Intel Xeon).", "search for a cluster's structures at the lone adatom's depth, on the learned potential PET-OMat-S v1.0.0, 2 runs (74 atoms): 67 to 100 s each on 16 vCPUs (Intel Xeon).", "r²SCAN+rVV10 points of a first look at a cluster (first steps chosen on PET-MAD-S v1.6.0, corrected to them), in the DFT code, 4 runs (74 atoms): 19 to 24 s each on one H100.", "r²SCAN+rVV10 points of a first look at a cluster (first steps chosen on PET-OMat-S v1.0.0, corrected to them), in the DFT code, 3 runs (74 atoms): 17 to 24 s each on one H100.", "r²SCAN+rVV10 points that relax a cluster (first steps chosen on PET-OMat-S v1.0.0, corrected to them), in the DFT code (74 atoms): 19 s on one H100.", "r²SCAN+rVV10 points that relax a cluster (first steps chosen on PET-MAD-S v1.6.0, corrected to them), in the DFT code (74 atoms): 30 s on one H100.", "r²SCAN+rVV10 points that relax a cluster, with the search for lower states (first steps chosen on PET-MAD-S v1.6.0, corrected to them), in the DFT code (74 atoms): 47 s on one H100.", "PBEsol points that relax a cluster, with the search for lower states (first steps chosen on PET-MAD-S v1.6.0, corrected to them), in the DFT code (74 atoms): 44 s on one H100.", "rev-vdW-DF2 points that relax a cluster, with the search for lower states (first steps chosen on PET-MAD-S v1.6.0, corrected to them), in the DFT code (74 atoms): 33 s on one H100.", "HSE06+D3(BJ) single point of a cluster on its slab, with the search for lower states, in the DFT code, 2 runs (73 to 74 atoms): 52 to 74 s each on one H100.", "r²SCAN+rVV10 single points of a cluster lifted off its slab, with the search for lower states, in the DFT code (2 atoms): 45 s on one H100.", "r²SCAN+rVV10 relaxation of a clean slab (72 atoms): 172 s on 16 vCPUs (AMD EPYC).", "test of whether clusters break a slab's bonds, on the learned potential PET-MAD-S v1.6.0 (76 atoms): 249 s on 4 vCPUs (AMD EPYC).", "test of whether clusters break a slab's bonds, on the learned potential PET-OMat-S v1.0.0 (76 atoms): 381 s on 4 vCPUs (AMD EPYC).", "drawing of a cluster's random starts, 5 runs (73 to 75 atoms): 1 to 3 s each on 4 vCPUs (AMD EPYC, Intel Xeon).", "PBEsol relaxation of a clean slab, 2 runs (72 atoms): 30 to 645 s each on 16 vCPUs (AMD EPYC, Intel Xeon).", "PBEsol points that relax a cluster, with the search for lower states (first steps chosen on PET-OMat-S v1.0.0, corrected to them), in the DFT code (73 atoms): 281 s on 16 vCPUs (AMD EPYC 9755).", "rev-vdW-DF2 relaxation of a clean slab, 2 runs (72 atoms): 38 to 236 s each on 16 vCPUs (AMD EPYC).", "rev-vdW-DF2 points that relax a cluster, with the search for lower states (first steps chosen on PET-OMat-S v1.0.0, corrected to them), in the DFT code (73 atoms): 145 s on 16 vCPUs (AMD EPYC).", "HSE06+D3(BJ) single point of a cluster on its slab, with the search for lower states, in the DFT code (73 atoms): 3,959 s on 32 vCPUs (AMD EPYC 9755).", "r²SCAN+rVV10 points that relax a cluster, with the search for lower states, in the DFT code (73 atoms): 19 s on one H100.", "PBEsol points that relax a cluster, with the search for lower states, in the DFT code (73 atoms): 23 s on one H100.", "rev-vdW-DF2 points that relax a cluster, with the search for lower states, in the DFT code (73 atoms): 27 s on one H100.", "r²SCAN+rVV10 single point of a clean slab, with the search for lower states, in the DFT code (72 atoms): 139 s on 16 vCPUs (AMD EPYC).", "r²SCAN+rVV10 states of a free atom in the DFT code (1 atoms): 152 s on 8 vCPUs (AMD EPYC).", "r²SCAN+rVV10 relaxation of a bulk metal in the DFT code, 2 runs (1 to 2 atoms): 13 to 14 s each on 8 vCPUs (AMD EPYC).", "r²SCAN+rVV10 single point of a clean slab, for its band edges, in the DFT code (72 atoms): 9 s on one H200.", "PBEsol single point of a clean slab, with the search for lower states, in the DFT code (72 atoms): 320 s on 16 vCPUs (Intel Xeon).", "PBEsol states of a free atom in the DFT code (1 atoms): 52 s on 8 vCPUs (AMD EPYC).", "PBEsol relaxation of a bulk metal in the DFT code, 2 runs (1 to 2 atoms): 7 to 13 s each on 8 vCPUs (AMD EPYC).", "rev-vdW-DF2 single point of a clean slab, with the search for lower states, in the DFT code (72 atoms): 114 s on 16 vCPUs (AMD EPYC).", "rev-vdW-DF2 states of a free atom in the DFT code (1 atoms): 67 s on 8 vCPUs (AMD EPYC).", "rev-vdW-DF2 relaxation of a bulk metal in the DFT code, 2 runs (1 to 2 atoms): 10 to 15 s each on 8 vCPUs (AMD EPYC).", "HSE06+D3(BJ) single point of a clean slab, with the search for lower states, in the DFT code (72 atoms): 42 s on one H200.", "HSE06+D3(BJ) states of a free atom in the DFT code (1 atoms): 136 s on 8 vCPUs (AMD EPYC).", "HSE06+D3(BJ) single point of a clean slab, for its band edges, in the DFT code (72 atoms): 19 s on one H200."]}